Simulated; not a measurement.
{"material": "I4/mcm Fe₂B(001) on F-43m BeSe(100)", "family": "metals on semiconductors and insulators", "design": {"substrate": "BeSe", "film": "Fe2B", "fit": 1}, "method": "One abrupt interface between two stoichiometric slabs in vacuum, at 0 K, with the film strained to the substrate. Indices are on the axes of each space group's standard setting. Each crystal was relaxed beforehand in r²SCAN+rVV10 in VASP. The learned potential PET-MAD ranked its faces and endings, and with D3 chose the arrangement, and but for magnetic metals and some other magnets set the film's thinning and inner displacements and each slab's far face, which DFT holds as they are. r²SCAN+rVV10 in our DFT code (PAW, 480 eV, dipole correction) relaxed up to 6 Å on each side of the interface, and the same atoms of each slab alone, for up to three pairs of endings. The values are those of the pair with the highest work of separation less the cost of its two cuts, which is the potential's less what the bare slabs gain in DFT. Band edges are those of the unstrained bulk crystals in HSE06, plus any spin–orbit shift from r²SCAN in VASP, lined up by the atoms' potentials in each slab's middle, and followed to the interface along any field there.", "check_against_measurements": {"summary": "The barriers were compared with published measurements on 249 pairs, whatever face was measured and with a pair's two barriers related by its measured gap, and were 0.45 eV off for electrons and 0.53 for holes (root mean square), with the largest misses on wide gaps. Their differences between two substrates under one metal beat predicting none, though for electrons only narrowly without the gaps of over 5 eV, but those between two metals on one substrate didn't: they were 0.44 eV off against 0.38, though 70% of those measured at 0.2 eV or more had the right sign. The works were compared with those of 62 pairs, mostly from liquid drops on ceramics or glass and then raised by 28% (the median by which the solid metals' calculated surface energies exceed their liquids' measured surface tensions), and were 0.76 J/m² too high on average, most of all on nitrides, SiC and diamond, and their differences were worse than predicting none (1.04 against 0.54 J/m²). The dipole is unchecked. Where two metals' barriers were calculated to differ by 0.65 eV or more, the measured difference was typically a third of that, so a ranking of metals is the calculation's, and may not hold in real contacts. The 25 electron barriers that were calculated at 0.6 eV or less, with 1.5 eV or more for holes, were 0.5 eV too low on average. About a fifth of the library was added after this comparison: most of its magnets, ordered alloys and semimetals, every crystal of over 24 atoms, and those with Pr, Nd or a noble gas. Eleven electron barriers with those metals, seven of them Cr's, were then 0.77 eV off, or 0.43 without Cr on BN, which was 2.2 eV too low. Three more were stopped unfinished.", "properties": {"electron barrier": {"bar": "missed, with an error in a change of substrate of 0.63 eV, against a bar of 0.40 and 1.31 for predicting no change", "least_change_taken_as_resolved": "0.65 eV"}, "hole barrier": {"bar": "missed, with an error in a change of substrate of 0.80 eV, against a bar of 0.40 and 1.71 for predicting no change", "least_change_taken_as_resolved": "0.8 eV"}}, "failed": {"a barrier's change between two metals on one substrate": "an error of 0.44 eV, against a bar of 0.40 and 0.38 for predicting no change", "work of separation": "an error in a change of 1.04 J/m², against a bar of 0.45 and 0.54 for predicting no change"}}, "known_limit": "Against measurements of liquid metals on crystals with a gap, this method's works of separation did worse than predicting no change. They are those of ideal, clean faces, and can be many times the measured ones, above all on diamond, SiC and nitrides. Our DFT code often warns that a k-mesh, which is shifted off Γ, lacks the crystal's symmetry. For 107 bulk crystals with that warning, the HSE06 gaps were within 0.1 eV of VASP's. Its effect on the slabs is untested.", "warnings": ["Nothing tests how far the two crystals would react in time, or whether this interface could be grown. Other faces, endings or oxygen contents can give very different values."], "caution": "Some of these results are doubtful; see the notes after them.", "substrate": {"formula": "BeSe", "space_group": "F-43m", "lattice_lengths_A": [5.156, 5.156, 5.156], "face": "(100)", "cells_in_the_ending": 2, "outer_planes_before_relaxing": "Se, Be₂ at 1.3 Å, Se₂ at 2.6 Å", "on_the_relaxed_bare_face": "each element's outermost atom lies at a depth of 0.0 Å for Se and 1.5 Å for Be", "hse06_gap_eV": 3.34, "r2scan_rvv10_gap_without_spin_orbit_coupling_eV": 3.06, "spin_orbit_coupling_included": true, "bare_ionisation_energy_eV": 7.64, "bare_electron_affinity_eV": 4.3}, "film": {"formula": "Fe2B", "space_group": "I4/mcm", "lattice_lengths_A": [5.081, 5.081, 4.226], "face": "(001)", "cells_in_the_ending": 1, "outer_planes_before_relaxing": "B, Fe₄ at 1.1 Å, B₂ at 2.1 Å (the cut goes through a plane of B₂, and leaves it partly filled, with B)", "on_the_relaxed_bare_face": "each element's outermost atom lies at a depth of 0.0 Å for B and 0.7 Å for Fe", "note": "The lattice lengths are the unstrained crystal's, and the bare levels the strained film's.", "bare_work_function_eV": 5.26}, "fit": "1 cell of Fe₂B(001) on 2 of BeSe(100), with [100] along [001], in 26.6 Å² and 64 atoms; the film is strained by +1.5% and +1.5% in the plane and −1.6% along its normal", "values": {"electron_barrier_eV": 2.05, "hole_barrier_eV": 1.29, "work_of_separation_J_per_m2": 1.87, "shortest_distance_across_A": 2.05, "interface_dipole_eV": -1.09}, "standard_errors": {}, "definitions": {"electron_barrier_eV": "The substrate's conduction edge less the Fermi level.", "hole_barrier_eV": "The Fermi level less the substrate's valence edge.", "work_of_separation_J_per_m2": "The energy to part the interface into two relaxed slabs, with the film still strained.", "shortest_distance_across_A": "The shortest distance between an atom of the substrate and one of the film.", "interface_dipole_eV": "How far joining raises the film's levels against the substrate's, from where a common vacuum level puts them."}, "search": ["the learned potential PET-MAD, with D3's dispersion, relaxed 48 placings of 6 pairs of endings, and has a work of separation of 2.89 J/m² for this one", "BeSe(100) is made neutral by a partly filled outer plane, and ends, before relaxing and in 2 cells of its face, in Se, Be₂ at 1.3 Å, Se₂ at 2.6 Å", "Fe₂B ends, before relaxing and in one cell of its face, in B, Fe₄ at 1.1 Å, B₂ at 2.1 Å (the cut goes through a plane of B₂, and leaves it partly filled, with B)", "the potential has no spin, and was given Cr in place of Fe", "in the search, ferromagnetic Fe₂B kept its bulk's structure throughout"], "other_endings": ["in the same DFT with BeSe ending in Be, Se₂ at 1.3 Å, Be₂ at 2.6 Å and Fe₂B ending in Fe₄, B₂ at 1.1 Å, Fe₄ at 2.1 Å, which ranks 0.42 J/m² behind: electron barrier 1.45 eV, hole barrier 1.89 eV, dipole +0.39 eV and work of separation 1.74 J/m², with a bare ionisation energy of 6.17 eV for BeSe, a bare work function of 4.67 eV for Fe₂B and B–Be nearest across (its joined cell's furthest atom, of Be, moved 0.61 Å; less sure, for a rearranged bare slab)", "in the same DFT with Fe₂B ending in Fe₄, B₂ at 1.1 Å, Fe₄ at 2.1 Å, which ranks 0.88 J/m² behind: electron barrier 1.60 eV, hole barrier 1.74 eV, dipole −1.23 eV and work of separation 1.38 J/m², with a bare work function of 4.67 eV for Fe₂B and Fe–Se nearest across (its joined cell's furthest atom, of Se, moved 0.62 Å)"], "bonding": "shortest distance across 2.05 Å (B–Be, the film's atom first); contacts within 1.17 times their covalent radii and 0.7 Å of both atoms' shortest: B–Be 7.5 per nm² at 2.05 Å, Fe–Se 15.0 per nm² at 2.46–2.47 Å, Fe–Be 7.5 per nm² at 2.47–2.48 Å", "structure": {"cell_A": [[3.645, 3.645, 0.0], [-3.645, 3.645, 0.0], [0.0, 0.0, 44.8]], "symbols": "Se Be Be Se Se Be Be Se Se Be Be Se Se Be Be Se Se Be Be Se Se Be Be Se Se Be Be Se B Fe Fe Fe Fe B B Fe Fe Fe Fe B B Fe Fe Fe Fe B B Fe Fe Fe Fe B B Fe Fe Fe Fe B B Fe Fe Fe Fe B", "substrate_atoms": 28, "positions_from_the_learned_potential_A": [[-1.83, 3.64, 7.02], [-3.18, 3.64, 8.57], [-0.48, 3.64, 8.57], [-0.0, 5.47, 9.72], [0.0, 1.82, 9.72], [1.82, 1.85, 11.02], [1.82, 5.44, 11.02], [-1.82, 3.64, 12.29], [1.82, 3.65, 12.31], [-3.65, 3.65, 13.58], [0.0, 3.65, 13.58], [0.0, 5.47, 14.87], [0.0, 1.82, 14.87], [1.82, 1.82, 16.16], [-1.82, 1.82, 16.16], [-1.82, 3.65, 17.45], [1.82, 3.65, 17.45], [-3.65, 3.65, 18.74], [-0.0, 3.65, 18.74], [0.0, 5.47, 20.04], [0.0, 1.82, 19.99], [1.78, 1.84, 21.29], [-1.78, 1.81, 21.29], [-1.82, 3.65, 22.57], [1.82, 3.64, 22.58], [0.03, 6.94, 23.89], [-0.04, 4.01, 23.89], [-0.01, 1.83, 24.79], [-0.01, 1.82, 37.78], [1.82, 4.87, 36.74], [1.82, 2.43, 36.74], [-3.05, 3.65, 36.74], [-0.61, 3.65, 36.74], [-0.01, 5.47, 35.7], [-0.01, 1.82, 35.7], [-1.83, 4.87, 34.66], [-1.83, 2.43, 34.66], [0.6, 3.65, 34.66], [3.03, 3.65, 34.66], [-0.01, 1.82, 33.62], [-0.01, 5.47, 33.62], [1.82, 4.87, 32.59], [1.82, 2.43, 32.59], [-3.05, 3.65, 32.59], [-0.61, 3.65, 32.59], [-0.01, 5.47, 31.55], [-0.01, 1.82, 31.55], [-1.83, 4.87, 30.51], [-1.83, 2.43, 30.51], [0.6, 3.65, 30.51], [3.03, 3.65, 30.51], [-0.01, 1.82, 29.47], [-0.01, 5.47, 29.47], [1.82, 4.87, 28.43], [1.82, 2.43, 28.43], [-3.05, 3.65, 28.43], [-0.61, 3.65, 28.43], [-0.01, 5.47, 27.39], [-0.01, 1.82, 27.39], [-1.83, 4.87, 26.35], [-1.83, 2.43, 26.35], [0.6, 3.65, 26.35], [3.03, 3.65, 26.35], [-0.01, 5.47, 25.31]], "relaxed_positions_A": [[-1.83, 3.64, 7.02], [-3.18, 3.64, 8.57], [-0.48, 3.64, 8.57], [-0.0, 5.47, 9.72], [0.0, 1.82, 9.72], [1.82, 1.85, 11.02], [1.82, 5.44, 11.02], [-1.82, 3.64, 12.29], [1.82, 3.65, 12.31], [-3.65, 3.65, 13.58], [0.0, 3.65, 13.58], [0.0, 5.47, 14.87], [0.0, 1.82, 14.87], [1.82, 1.82, 16.16], [-1.82, 1.82, 16.16], [-1.82, 3.65, 17.45], [1.82, 3.65, 17.45], [-3.65, 3.65, 18.74], [0.0, 3.65, 18.74], [-0.0, 5.47, 20.05], [-0.0, 1.82, 20.0], [1.77, 1.83, 21.31], [-1.78, 1.82, 21.31], [-1.82, 3.65, 22.61], [1.82, 3.65, 22.6], [0.0, 6.91, 23.92], [-0.01, 4.03, 23.92], [-0.0, 1.82, 24.71], [-0.01, 1.82, 37.78], [1.82, 4.87, 36.74], [1.82, 2.43, 36.74], [-3.05, 3.65, 36.74], [-0.61, 3.65, 36.74], [-0.01, 5.47, 35.7], [-0.01, 1.82, 35.7], [-1.83, 4.87, 34.66], [-1.83, 2.43, 34.66], [0.6, 3.65, 34.66], [3.03, 3.65, 34.66], [-0.01, 1.82, 33.62], [-0.01, 5.47, 33.62], [1.82, 4.87, 32.58], [1.82, 2.43, 32.58], [-3.05, 3.65, 32.58], [-0.61, 3.65, 32.58], [-0.01, 5.47, 31.55], [-0.01, 1.82, 31.55], [-1.84, 4.86, 30.5], [-1.82, 2.43, 30.5], [0.6, 3.64, 30.51], [3.03, 3.65, 30.51], [-0.01, 1.82, 29.43], [-0.01, 5.47, 29.52], [1.78, 4.87, 28.41], [1.85, 2.43, 28.41], [-3.05, 3.61, 28.41], [-0.61, 3.68, 28.41], [-0.01, 5.47, 27.24], [-0.01, 1.82, 27.55], [-1.87, 4.9, 26.32], [-1.79, 2.39, 26.32], [0.53, 3.63, 26.3], [3.1, 3.67, 26.3], [-0.01, 5.47, 25.38]], "largest_force_eV_per_A": 0.077}, "notes_on_the_results": {"warnings": ["BeSe's bare levels, and so the dipole, are those of its partly filled plane, and may be far from a real surface's. So may the line-up, where the crystals hardly bond."]}, "run_times": ["structure search with the learned potential PET-MAD and D3 (64 atoms): 206 s on 16 vCPUs (AMD EPYC).", "r²SCAN+rVV10 potentials and edges of a bulk crystal in our DFT code (2 atoms): 5 s on 16 vCPUs (Intel Xeon).", "HSE06 band edges of a bulk crystal in our DFT code (2 atoms): 9 s on 16 vCPUs (AMD EPYC).", "r²SCAN+rVV10 relaxation of a slab in our DFT code, 7 runs (28 to 64 atoms): 23 to 924 s each on 16 vCPUs (AMD EPYC).", "r²SCAN+rVV10 single point of a slab in our DFT code, 7 runs (28 to 64 atoms): 25 to 239 s each on 16 vCPUs (AMD EPYC)."]}